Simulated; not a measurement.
{"material": "P6₃/mmc K₃P(0001) on Pnnm OsAs₂(001)", "family": "junctions of semiconductors and insulators", "design": {"substrate": "OsAs2", "film": "K3P", "fit": 1}, "method": "One abrupt interface between two stoichiometric slabs in vacuum, at 0 K, with the film strained to the substrate. Indices are on the axes of each space group's standard setting. Each crystal was relaxed beforehand in r²SCAN+rVV10 in VASP. The learned potential PET-MAD ranked its faces and endings, and with D3 chose the arrangement, and but for magnetic metals and some other magnets set the film's thinning and inner displacements and each slab's far face, which DFT holds as they are. r²SCAN+rVV10 in our DFT code (PAW, 480 eV, dipole correction) relaxed up to 6 Å on each side of the interface, and the same atoms of each slab alone, for up to three pairs of endings. The values are those of the pair with the highest work of separation less the cost of its two cuts, which is the potential's less what the bare slabs gain in DFT. Band edges are those of the unstrained bulk crystals in HSE06, plus any spin–orbit shift from r²SCAN in VASP, lined up by the atoms' potentials in each slab's middle, and followed to the interface along any field there.", "check_against_measurements": {"summary": "The valence offsets were compared with published measurements on 103 pairs, whatever face was measured, and the conduction offsets on 40, many of them derived from measured gaps. They were 0.91 and 0.93 eV off (root mean square). Half of the valence offsets were within 0.38 eV, but 19 missed by over 1 eV, and the worst by 3.9 eV. Sorted afterwards, those with a face that is said to be made neutral by a partly filled plane, or with a warning of a field, did no better than predicting no change, and those with a gap of over 6 eV were about 1.2 eV off. The work and the dipole are unchecked. About a fifth of the library was added after this comparison: most of its magnets, ordered alloys and semimetals, every crystal of over 24 atoms, and those with Pr, Nd or a noble gas.", "properties": {"valence offset": {"bar": "missed, with a mean error in a change of 0.92 eV, against a bar of 0.35 and 1.76 for predicting no change", "least_change_taken_as_resolved": "0.95 eV"}, "conduction offset": {"bar": "missed, with a mean error in a change of 0.70 eV, against a bar of 0.35 and 1.42 for predicting no change", "least_change_taken_as_resolved": "0.95 eV"}}}, "warnings": ["Nothing tests how far the two crystals would react in time, or whether this interface could be grown. Other faces, endings or oxygen contents can give very different values."], "caution": "Some of these results are doubtful; see the notes after them.", "substrate": {"formula": "OsAs2", "space_group": "Pnnm", "lattice_lengths_A": [5.411, 6.197, 3.027], "face": "(001)", "cells_in_the_ending": 1, "outer_planes_before_relaxing": "OsAs₂, OsAs₂ at 1.5 Å", "on_the_relaxed_bare_face": "each element's outermost atom lies at a depth of 0.0 Å for As and 0.1 Å for Os", "hse06_gap_eV": 1.25, "r2scan_rvv10_gap_without_spin_orbit_coupling_eV": 0.81, "spin_orbit_coupling_included": true, "bare_ionisation_energy_eV": 5.33, "bare_electron_affinity_eV": 4.07}, "film": {"formula": "K3P", "space_group": "P6_3/mmc", "lattice_lengths_A": [5.642, 5.642, 9.967], "face": "(0001)", "cells_in_the_ending": 1, "outer_planes_before_relaxing": "K, KP at 1.7 Å", "on_the_relaxed_bare_face": "each element's outermost atom lies at a depth of 0.0 Å for K and 1.8 Å for P", "note": "The lattice lengths are the unstrained crystal's, and the bare levels the strained film's.", "hse06_gap_eV": 0.87, "r2scan_rvv10_gap_without_spin_orbit_coupling_eV": 0.59, "spin_orbit_coupling_included": false, "bare_ionisation_energy_eV": 2.19, "bare_electron_affinity_eV": 1.32}, "fit": "4 cells of K₃P(0001) on 3 of OsAs₂(001), with [11-20] along [100], in 100.6 Å² and 215 atoms; the film is strained by −4.1% and −4.9% in the plane and +2.1% along its normal", "values": {"valence_offset_eV": 0.2, "conduction_offset_eV": -0.18, "work_of_separation_J_per_m2": 0.84, "shortest_distance_across_A": 3.2, "interface_dipole_eV": -2.94, "alignment": "straddling (type I), with the lower conduction edge in K₃P and the higher valence edge in K₃P"}, "standard_errors": {}, "definitions": {"valence_offset_eV": "The film's valence edge less the substrate's.", "conduction_offset_eV": "The film's conduction edge less the substrate's.", "work_of_separation_J_per_m2": "The energy to part the interface into two relaxed slabs, with the film still strained.", "shortest_distance_across_A": "The shortest distance between an atom of the substrate and one of the film.", "interface_dipole_eV": "How far joining raises the film's levels against the substrate's, from where a common vacuum level puts them."}, "search": ["the learned potential PET-MAD, with D3's dispersion, relaxed 32 placings, and has a work of separation of 0.86 J/m² for this one", "OsAs₂ ends, before relaxing and in one cell of its face, in OsAs₂, OsAs₂ at 1.5 Å", "K₃P ends, before relaxing and in one cell of its face, in K, KP at 1.7 Å"], "other_endings": [], "bonding": "shortest distance across 3.20 Å (K–As, the film's atom first); contacts within 1.17 times their covalent radii and 0.7 Å of both atoms' shortest: K–As 16.9 per nm² at 3.20–3.68 Å, K–Os 8.0 per nm² at 3.26–4.00 Å", "structure": {"cell_A": [[5.411, 0.0, 0.0], [0.0, 18.59, 0.0], [0.0, 0.0, 61.44]], "symbols": "Os As As Os As As Os As As Os As As Os As As Os As As Os As As Os As As Os As As Os As As Os As As Os As As Os As As Os As As Os As As Os As As Os As As Os As As Os As As Os As As Os As As Os As As Os As As Os As As Os As As Os As As Os As As Os As As Os As As Os As As Os As As Os As As Os As As Os As As Os As As Os As As Os As As Os As As Os As As Os As As Os As As Os As As Os As As Os As As Os As As K K P K K K P K K K P K K K P K K K P K K K P K K K P K K K P K K K P K K K P K K K P K K K P K K K P K K K P K K K P K K K P K K K P K K K P K K K P K K K P K", "substrate_atoms": 135, "positions_from_the_learned_potential_A": [[0.0, 0.0, 7.04], [4.51, 4.0, 6.9], [0.91, 2.19, 6.88], [2.7, 3.1, 8.4], [1.79, 5.36, 8.33], [3.63, 0.84, 8.34], [5.41, 0.0, 9.92], [4.49, 3.93, 9.91], [0.92, 2.27, 9.91], [2.71, 3.1, 11.42], [1.77, 5.37, 11.42], [3.64, 0.83, 11.42], [0.0, 0.0, 12.95], [4.49, 3.93, 12.95], [0.92, 2.27, 12.95], [2.71, 3.1, 14.47], [1.78, 5.37, 14.47], [3.63, 0.83, 14.47], [0.0, 0.0, 15.98], [4.49, 3.93, 15.98], [0.92, 2.27, 15.98], [2.71, 3.1, 17.49], [1.78, 5.37, 17.49], [3.63, 0.83, 17.49], [0.0, 0.0, 19.01], [4.49, 3.93, 19.01], [0.92, 2.27, 19.01], [2.71, 3.1, 20.52], [1.78, 5.37, 20.52], [3.63, 0.83, 20.52], [0.0, 0.0, 22.03], [4.49, 3.93, 22.03], [0.92, 2.27, 22.03], [2.71, 3.09, 23.56], [1.78, 5.37, 23.55], [3.64, 0.82, 23.56], [5.41, 18.59, 25.05], [4.49, 3.93, 25.07], [0.93, 2.26, 25.08], [2.71, 3.1, 26.57], [1.78, 5.36, 26.61], [3.63, 0.83, 26.65], [5.4, 0.02, 27.99], [4.55, 3.95, 28.07], [0.91, 2.21, 28.11], [0.0, 6.2, 7.04], [4.51, 10.2, 6.9], [0.91, 8.38, 6.88], [2.7, 9.29, 8.4], [1.79, 11.56, 8.33], [3.63, 7.03, 8.34], [5.41, 6.2, 9.92], [4.49, 10.13, 9.91], [0.92, 8.46, 9.91], [2.71, 9.29, 11.42], [1.77, 11.57, 11.42], [3.64, 7.02, 11.42], [0.0, 6.2, 12.95], [4.49, 10.12, 12.95], [0.92, 8.47, 12.95], [2.71, 9.3, 14.47], [1.78, 11.56, 14.47], [3.63, 7.03, 14.47], [0.0, 6.2, 15.98], [4.49, 10.12, 15.98], [0.92, 8.47, 15.98], [2.71, 9.3, 17.49], [1.78, 11.56, 17.49], [3.63, 7.03, 17.49], [0.0, 6.2, 19.01], [4.49, 10.12, 19.01], [0.92, 8.47, 19.01], [2.71, 9.3, 20.52], [1.78, 11.56, 20.52], [3.63, 7.03, 20.52], [0.0, 6.2, 22.03], [4.49, 10.12, 22.03], [0.92, 8.47, 22.03], [2.7, 9.3, 23.56], [1.77, 11.57, 23.57], [3.64, 7.03, 23.55], [5.41, 6.19, 25.03], [4.48, 10.13, 25.08], [0.92, 8.47, 25.08], [2.71, 9.29, 26.59], [1.78, 11.57, 26.66], [3.64, 7.03, 26.63], [5.4, 6.17, 27.96], [4.52, 10.18, 28.09], [0.88, 8.36, 28.1], [0.0, 12.39, 7.04], [4.51, 16.39, 6.9], [0.91, 14.58, 6.88], [2.7, 15.49, 8.4], [1.79, 17.76, 8.33], [3.63, 13.23, 8.34], [5.41, 12.39, 9.92], [4.49, 16.32, 9.91], [0.92, 14.66, 9.91], [2.71, 15.49, 11.42], [1.77, 17.77, 11.42], [3.64, 13.22, 11.42], [0.0, 12.39, 12.95], [4.49, 16.32, 12.95], [0.92, 14.66, 12.95], [2.71, 15.49, 14.47], [1.78, 17.76, 14.47], [3.63, 13.22, 14.47], [0.0, 12.39, 15.98], [4.49, 16.32, 15.98], [0.92, 14.66, 15.98], [2.71, 15.49, 17.49], [1.78, 17.76, 17.49], [3.63, 13.22, 17.49], [0.0, 12.39, 19.01], [4.49, 16.32, 19.01], [0.92, 14.66, 19.01], [2.71, 15.49, 20.52], [1.78, 17.76, 20.52], [3.63, 13.22, 20.52], [0.0, 12.39, 22.03], [4.49, 16.32, 22.03], [0.92, 14.66, 22.03], [2.7, 15.49, 23.57], [1.77, 17.76, 23.57], [3.64, 13.22, 23.56], [5.41, 12.4, 25.06], [4.47, 16.32, 25.1], [0.93, 14.67, 25.1], [2.7, 15.49, 26.62], [1.76, 17.76, 26.67], [3.64, 13.23, 26.67], [0.01, 12.39, 28.01], [4.5, 16.42, 28.16], [0.9, 14.6, 28.15], [4.3, 5.07, 54.56], [4.29, 8.18, 52.77], [1.58, 6.63, 52.73], [4.29, 5.07, 51.05], [1.59, 6.62, 49.34], [4.3, 8.16, 47.64], [4.3, 5.05, 47.64], [1.59, 6.61, 45.94], [4.29, 5.07, 44.25], [4.29, 8.17, 42.55], [1.58, 6.63, 42.55], [4.29, 5.07, 40.85], [1.59, 6.62, 39.17], [4.3, 8.16, 37.47], [4.3, 5.05, 37.47], [1.59, 6.61, 35.77], [4.23, 5.03, 33.63], [4.49, 8.28, 31.55], [1.57, 6.63, 32.61], [2.68, 5.96, 29.84], [1.59, 0.42, 54.56], [1.59, 3.53, 52.77], [4.29, 1.98, 52.73], [1.59, 0.43, 51.05], [4.3, 1.97, 49.34], [1.59, 3.51, 47.64], [1.59, 0.41, 47.64], [4.3, 1.97, 45.94], [1.59, 0.42, 44.25], [1.58, 3.52, 42.55], [4.29, 1.99, 42.55], [1.59, 0.42, 40.85], [4.3, 1.97, 39.17], [1.59, 3.51, 37.47], [1.59, 0.41, 37.47], [4.3, 1.97, 35.77], [1.6, 0.45, 33.85], [1.26, 3.41, 31.44], [4.15, 1.84, 32.5], [2.48, 0.08, 30.16], [4.3, 14.36, 54.56], [4.29, 17.47, 52.77], [1.58, 15.92, 52.73], [4.29, 14.37, 51.05], [1.59, 15.91, 49.34], [4.3, 17.46, 47.64], [4.3, 14.35, 47.64], [1.59, 15.91, 45.94], [4.29, 14.37, 44.25], [4.29, 17.47, 42.55], [1.58, 15.93, 42.55], [4.29, 14.37, 40.85], [1.59, 15.91, 39.17], [4.3, 17.46, 37.47], [4.3, 14.35, 37.47], [1.59, 15.91, 35.77], [4.35, 14.44, 34.02], [4.78, 17.32, 31.7], [1.97, 15.98, 32.59], [3.58, 14.11, 30.21], [1.59, 9.72, 54.56], [1.59, 12.82, 52.77], [4.29, 11.28, 52.73], [1.59, 9.72, 51.05], [4.3, 11.26, 49.34], [1.59, 12.81, 47.64], [1.59, 9.7, 47.64], [4.3, 11.26, 45.94], [1.59, 9.72, 44.25], [1.58, 12.82, 42.55], [4.29, 11.28, 42.55], [1.59, 9.72, 40.85], [4.3, 11.26, 39.17], [1.59, 12.81, 37.47], [1.59, 9.7, 37.47], [4.3, 11.26, 35.77], [1.59, 9.66, 33.85], [1.36, 12.97, 32.24], [4.15, 11.35, 32.52], [1.96, 10.56, 30.14]], "relaxed_positions_A": [[0.0, 0.0, 7.04], [4.51, 4.0, 6.9], [0.91, 2.19, 6.88], [2.7, 3.1, 8.4], [1.79, 5.36, 8.33], [3.63, 0.84, 8.34], [5.41, 0.0, 9.92], [4.49, 3.93, 9.91], [0.92, 2.27, 9.91], [2.71, 3.1, 11.42], [1.77, 5.37, 11.42], [3.64, 0.83, 11.42], [0.0, 0.0, 12.95], [4.49, 3.93, 12.95], [0.92, 2.27, 12.95], [2.71, 3.1, 14.47], [1.78, 5.37, 14.47], [3.63, 0.83, 14.47], [0.0, 0.0, 15.98], [4.49, 3.93, 15.98], [0.92, 2.27, 15.98], [2.71, 3.1, 17.49], [1.78, 5.37, 17.49], [3.63, 0.83, 17.49], [0.0, 0.0, 19.01], [4.49, 3.93, 19.01], [0.92, 2.27, 19.01], [2.71, 3.1, 20.52], [1.78, 5.37, 20.52], [3.63, 0.83, 20.52], [0.0, 0.0, 22.03], [4.49, 3.93, 22.03], [0.92, 2.27, 22.03], [2.71, 3.1, 23.56], [1.78, 5.37, 23.54], [3.63, 0.82, 23.55], [5.41, 18.58, 25.04], [4.49, 3.92, 25.05], [0.92, 2.26, 25.05], [2.7, 3.09, 26.57], [1.76, 5.35, 26.59], [3.63, 0.83, 26.62], [5.41, 0.01, 27.95], [4.53, 3.96, 28.06], [0.88, 2.21, 28.03], [0.0, 6.2, 7.04], [4.51, 10.2, 6.9], [0.91, 8.38, 6.88], [2.7, 9.29, 8.4], [1.79, 11.56, 8.33], [3.63, 7.03, 8.34], [5.41, 6.2, 9.92], [4.49, 10.13, 9.91], [0.92, 8.46, 9.91], [2.71, 9.29, 11.42], [1.77, 11.57, 11.42], [3.64, 7.02, 11.42], [0.0, 6.2, 12.95], [4.49, 10.12, 12.95], [0.92, 8.47, 12.95], [2.71, 9.3, 14.47], [1.78, 11.56, 14.47], [3.63, 7.03, 14.47], [0.0, 6.2, 15.98], [4.49, 10.12, 15.98], [0.92, 8.47, 15.98], [2.71, 9.3, 17.49], [1.78, 11.56, 17.49], [3.63, 7.03, 17.49], [0.0, 6.2, 19.01], [4.49, 10.12, 19.01], [0.92, 8.47, 19.01], [2.71, 9.3, 20.52], [1.78, 11.56, 20.52], [3.63, 7.03, 20.52], [0.0, 6.2, 22.03], [4.49, 10.12, 22.03], [0.92, 8.47, 22.03], [2.7, 9.3, 23.56], [1.78, 11.57, 23.56], [3.63, 7.02, 23.54], [5.41, 6.19, 25.03], [4.48, 10.12, 25.06], [0.92, 8.46, 25.05], [2.7, 9.28, 26.58], [1.78, 11.56, 26.64], [3.63, 7.02, 26.6], [5.39, 6.18, 27.94], [4.53, 10.17, 28.06], [0.86, 8.38, 28.04], [0.0, 12.39, 7.04], [4.51, 16.39, 6.9], [0.91, 14.58, 6.88], [2.7, 15.49, 8.4], [1.79, 17.76, 8.33], [3.63, 13.23, 8.34], [5.41, 12.39, 9.92], [4.49, 16.32, 9.91], [0.92, 14.66, 9.91], [2.71, 15.49, 11.42], [1.77, 17.77, 11.42], [3.64, 13.22, 11.42], [0.0, 12.39, 12.95], [4.49, 16.32, 12.95], [0.92, 14.66, 12.95], [2.71, 15.49, 14.47], [1.78, 17.76, 14.47], [3.63, 13.22, 14.47], [0.0, 12.39, 15.98], [4.49, 16.32, 15.98], [0.92, 14.66, 15.98], [2.71, 15.49, 17.49], [1.78, 17.76, 17.49], [3.63, 13.22, 17.49], [0.0, 12.39, 19.01], [4.49, 16.32, 19.01], [0.92, 14.66, 19.01], [2.71, 15.49, 20.52], [1.78, 17.76, 20.52], [3.63, 13.22, 20.52], [0.0, 12.39, 22.03], [4.49, 16.32, 22.03], [0.92, 14.66, 22.03], [2.71, 15.49, 23.56], [1.78, 17.76, 23.55], [3.63, 13.22, 23.56], [5.41, 12.39, 25.05], [4.49, 16.31, 25.07], [0.93, 14.66, 25.07], [2.71, 15.49, 26.59], [1.77, 17.75, 26.63], [3.64, 13.22, 26.65], [0.01, 12.38, 27.98], [4.52, 16.41, 28.08], [0.91, 14.59, 28.12], [4.31, 5.1, 54.59], [4.31, 8.21, 52.8], [1.6, 6.66, 52.76], [4.31, 5.11, 51.08], [1.61, 6.65, 49.37], [4.31, 8.2, 47.67], [4.31, 5.09, 47.67], [1.61, 6.65, 45.97], [4.31, 5.1, 44.28], [4.3, 8.2, 42.58], [1.6, 6.67, 42.58], [4.31, 5.1, 40.88], [1.61, 6.65, 39.2], [4.31, 8.2, 37.5], [4.31, 5.09, 37.5], [1.61, 6.65, 35.8], [4.28, 5.05, 33.69], [4.54, 8.29, 31.56], [1.65, 6.68, 32.63], [2.66, 6.05, 29.79], [1.6, 0.45, 54.59], [1.6, 3.56, 52.8], [4.3, 2.02, 52.76], [1.6, 0.46, 51.08], [4.31, 2.0, 49.37], [1.61, 3.55, 47.67], [1.61, 0.44, 47.67], [4.31, 2.0, 45.97], [1.6, 0.46, 44.28], [1.6, 3.56, 42.58], [4.3, 2.02, 42.58], [1.6, 0.46, 40.88], [4.31, 2.0, 39.2], [1.61, 3.55, 37.5], [1.61, 0.44, 37.5], [4.31, 2.0, 35.8], [1.59, 0.48, 33.94], [1.25, 3.4, 31.4], [4.12, 1.87, 32.55], [2.6, 0.17, 30.06], [4.31, 14.4, 54.59], [4.31, 17.5, 52.8], [1.6, 15.96, 52.76], [4.31, 14.4, 51.08], [1.61, 15.94, 49.37], [4.31, 17.49, 47.67], [4.31, 14.38, 47.67], [1.61, 15.94, 45.97], [4.31, 14.4, 44.28], [4.3, 17.5, 42.58], [1.6, 15.96, 42.58], [4.31, 14.4, 40.88], [1.61, 15.94, 39.2], [4.31, 17.49, 37.5], [4.31, 14.38, 37.5], [1.61, 15.94, 35.8], [4.38, 14.47, 34.08], [4.85, 17.37, 31.72], [2.06, 16.04, 32.62], [3.59, 14.19, 30.19], [1.6, 9.75, 54.59], [1.6, 12.86, 52.8], [4.3, 11.31, 52.76], [1.6, 9.76, 51.08], [4.31, 11.3, 49.37], [1.61, 12.84, 47.67], [1.61, 9.73, 47.67], [4.31, 11.3, 45.97], [1.6, 9.75, 44.28], [1.6, 12.85, 42.58], [4.3, 11.31, 42.58], [1.6, 9.75, 40.88], [4.31, 11.3, 39.2], [1.61, 12.84, 37.5], [1.61, 9.73, 37.5], [4.31, 11.3, 35.8], [1.59, 9.71, 33.91], [1.33, 13.04, 32.18], [4.12, 11.42, 32.54], [2.0, 10.54, 30.14]], "largest_force_eV_per_A": 0.051}, "notes_on_the_results": {"warnings": ["Alone, the slab of OsAs₂ has states deep in its gap, as a face that isn't fully reconstructed does. Its bare levels, the dipole and the work may therefore be far from a real surface's, and so may the line-up where the crystals hardly bond.", "The joined cell has next to no gap in r²SCAN, so the offsets depend on how the states there are filled.", "The joined cell has rearranged, moving an atom of K in K₃P by 2.1 Å, and another search could end elsewhere."]}, "run_times": ["structure search with the learned potential PET-MAD and D3 (215 atoms): 469 s on 16 vCPUs (AMD EPYC).", "r²SCAN+rVV10 potentials and edges of a bulk crystal in our DFT code, 2 runs (6 to 8 atoms): 7 to 11 s each on 16 vCPUs (AMD EPYC, Intel Xeon).", "HSE06 band edges of a bulk crystal in our DFT code, 2 runs (6 to 8 atoms): 8 to 9 s each on 16 vCPUs (AMD EPYC).", "r²SCAN+rVV10 relaxation of a slab in our DFT code (215 atoms): 3,230 s on 60 vCPUs (Intel Xeon).", "r²SCAN+rVV10 single point of a slab in our DFT code (215 atoms): 889 s on 60 vCPUs (Intel Xeon).", "r²SCAN+rVV10 relaxation of a slab in our DFT code, 2 runs (80 to 135 atoms): 166 to 1,185 s each on 16 vCPUs (AMD EPYC, Intel Xeon).", "r²SCAN+rVV10 single point of a slab in our DFT code, 2 runs (80 to 135 atoms): 226 to 237 s each on 16 vCPUs (Intel Xeon)."]}